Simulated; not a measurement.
{"material": "P6₃/mmc Pt₂B(0001) on Fm-3m SrTe(100)", "family": "metals on semiconductors and insulators", "design": {"substrate": "SrTe", "film": "Pt2B", "fit": 1}, "method": "One abrupt interface between two stoichiometric slabs in vacuum, at 0 K, with the film strained to the substrate. Each crystal was relaxed beforehand in r²SCAN+rVV10 in VASP. The learned potential PET-MAD ranked its faces and endings, and with D3 chose the arrangement, and but for a ferromagnet set the film's thinning and inner displacements and each slab's far face, which DFT holds as they are. r²SCAN+rVV10 in our DFT code (PAW, 480 eV, dipole correction) relaxed up to 6 Å on each side of the interface, and the same atoms of each slab alone, for up to three pairs of endings. The values are those of the pair with the highest work of separation less what its two cuts cost in the potential. Band edges are those of the unstrained bulk crystals in HSE06, plus any spin–orbit shift from r²SCAN in VASP, lined up by the atoms' potentials in each slab's middle, and followed to the interface along any field there.", "check_against_measurements": {"summary": "The barriers were compared with published measurements on 249 pairs, whatever face was measured and with a pair's two barriers related by its measured gap, and were 0.45 eV off for electrons and 0.53 for holes (root mean square), with the largest misses on wide gaps. Their differences between two substrates under one metal beat predicting none, though for electrons only narrowly without the gaps of over 5 eV, but those between two metals on one substrate didn't: they were 0.44 eV off against 0.38, though 70% of those measured at 0.2 eV or more had the right sign. The works were compared with those of 62 pairs, mostly from liquid drops on ceramics or glass and then raised by 28% (the median by which the solid metals' calculated surface energies exceed their liquids' measured surface tensions), and were 0.76 J/m² too high on average, most of all on nitrides, SiC and diamond, and their differences were worse than predicting none (1.04 against 0.54 J/m²). The dipole is unchecked. Where two metals' barriers were calculated to differ by 0.65 eV or more, the measured difference was typically a third of that, so a ranking of metals is the calculation's, and may not hold in real contacts. The 25 electron barriers that were calculated at 0.6 eV or less, with 1.5 eV or more for holes, were 0.5 eV too low on average. About a fifth of the library was added after this comparison: most of its magnets, ordered alloys and semimetals, every crystal of over 24 atoms, and those with Pr, Nd or a noble gas. Eleven electron barriers with those metals, seven of them Cr's, were then 0.77 eV off, or 0.43 without Cr on BN, which was 2.2 eV too low. Three more were stopped unfinished.", "properties": {"electron barrier": {"bar": "missed, with an error in a change of substrate of 0.63 eV, against a bar of 0.40 and 1.31 for predicting no change", "least_change_taken_as_resolved": "0.65 eV"}, "hole barrier": {"bar": "missed, with an error in a change of substrate of 0.80 eV, against a bar of 0.40 and 1.71 for predicting no change", "least_change_taken_as_resolved": "0.8 eV"}}, "failed": {"a barrier's change between two metals on one substrate": "an error of 0.44 eV, against a bar of 0.40 and 0.38 for predicting no change", "work of separation": "an error in a change of 1.04 J/m², against a bar of 0.45 and 0.54 for predicting no change"}}, "known_limit": "Against measurements of liquid metals on crystals with a gap, this method's works of separation did worse than predicting no change. They are those of ideal, clean faces, and can be many times the measured ones, above all on diamond, SiC and nitrides. Our DFT code often warns that a k-mesh, which is shifted off Γ, lacks the crystal's symmetry. For 107 bulk crystals with that warning, the HSE06 gaps were within 0.1 eV of VASP's. Its effect on the slabs is untested.", "warnings": ["Nothing tests whether the two crystals would react, or whether this interface could be grown. Other faces, endings or oxygen contents can give very different values."], "substrate": {"formula": "SrTe", "space_group": "Fm-3m", "lattice_lengths_A": [6.679, 6.679, 6.679], "face": "(100)", "cells_in_the_ending": 1, "outer_planes_before_relaxing": "SrTe, SrTe at 3.3 Å", "hse06_gap_eV": 2.2, "spin_orbit_coupling_included": true, "bare_ionisation_energy_eV": 4.61, "bare_electron_affinity_eV": 2.42}, "film": {"formula": "Pt2B", "space_group": "P6_3/mmc", "lattice_lengths_A": [2.923, 2.923, 10.326], "face": "(0001)", "cells_in_the_ending": 1, "outer_planes_before_relaxing": "Pt, B at 1.4 Å, Pt at 2.8 Å", "bare_work_function_eV": 5.42}, "fit": "15 cells of Pt₂B(0001) on 5 of SrTe(100), with [25-70] along [01-3], in 111.5 Å² and 195 atoms; the film is strained by +2.2% and −1.7% in the plane and −0.1% along its normal", "values": {"electron_barrier_eV": 0.64, "hole_barrier_eV": 1.56, "work_of_separation_J_per_m2": 1.43, "shortest_distance_across_A": 2.68, "interface_dipole_eV": 2.36}, "standard_errors": {}, "definitions": {"electron_barrier_eV": "The substrate's conduction edge less the Fermi level.", "hole_barrier_eV": "The Fermi level less the substrate's valence edge.", "work_of_separation_J_per_m2": "The energy to part the interface into two relaxed slabs, with the film still strained.", "shortest_distance_across_A": "The shortest distance between an atom of the substrate and one of the film.", "interface_dipole_eV": "How far joining raises the film's levels against the substrate's, from where a common vacuum level puts them."}, "search": ["the learned potential PET-MAD, with D3's dispersion, relaxed 32 placings, and has a work of separation of 1.29 J/m² for this one", "SrTe ends, before relaxing and in one cell of its face, in SrTe, SrTe at 3.3 Å", "Pt₂B ends, before relaxing and in one cell of its face, in Pt, B at 1.4 Å, Pt at 2.8 Å"], "other_endings": [], "bonding": "shortest distance across 2.68 Å (Pt–Te, the film's atom first); contacts within 1.17 times their covalent radii and 0.7 Å of both atoms' shortest: Pt–Te 6.3 per nm² at 2.68–2.87 Å, Pt–Sr 9.9 per nm² at 2.98–3.42 Å", "structure": {"cell_A": [[4.723, 9.446, 0.0], [-9.446, 4.723, 0.0], [0.0, 0.0, 46.08]], "symbols": "Sr Te Sr Te Sr Te Sr Te Sr Te Sr Te Sr Te Sr Te Sr Te Sr Te Sr Te Sr Te Sr Te Sr Te Sr Te Sr Te Sr Te Sr Te Sr Te Sr Te Sr Te Sr Te Sr Te Sr Te Sr Te Sr Te Sr Te Sr Te Sr Te Sr Te Pt B Pt Pt B Pt Pt B Pt Pt B Pt Pt B Pt Pt B Pt Pt B Pt Pt B Pt Pt B Pt Pt B Pt Pt B Pt Pt B Pt Pt B Pt Pt B Pt Pt B Pt Pt B Pt Pt B Pt Pt B Pt Pt B Pt Pt B Pt Pt B Pt Pt B Pt Pt B Pt Pt B Pt Pt B Pt Pt B Pt Pt B Pt Pt B Pt Pt B Pt Pt B Pt Pt B Pt Pt B Pt Pt B Pt Pt B Pt Pt B Pt Pt B Pt Pt B Pt Pt B Pt Pt B Pt Pt B Pt Pt B Pt Pt B Pt Pt B Pt Pt B Pt Pt B Pt", "substrate_atoms": 60, "positions_from_the_learned_potential_A": [[-2.36, 7.09, 6.93], [-4.72, 4.73, 6.8], [-4.72, 4.73, 10.14], [-2.36, 7.09, 10.18], [-2.36, 7.08, 13.49], [-4.72, 4.72, 13.49], [-4.72, 4.72, 16.83], [-2.36, 7.08, 16.83], [-2.37, 7.1, 20.16], [-4.73, 4.71, 20.14], [-4.76, 4.73, 23.44], [-2.42, 7.12, 23.51], [-2.36, 11.81, 6.93], [-4.72, 9.45, 6.8], [-4.72, 9.45, 10.14], [-2.36, 11.81, 10.18], [-2.36, 11.81, 13.49], [-4.72, 9.45, 13.49], [-4.72, 9.45, 16.83], [-2.36, 11.81, 16.83], [-2.37, 11.8, 20.18], [-4.73, 9.44, 20.13], [-4.77, 9.43, 23.43], [-2.37, 11.77, 23.67], [-7.08, 7.09, 6.93], [-9.44, 4.73, 6.8], [-9.44, 4.73, 10.14], [-7.08, 7.09, 10.18], [-7.08, 7.08, 13.49], [-9.45, 4.72, 13.49], [0.0, 0.0, 16.83], [-7.08, 7.08, 16.83], [-7.1, 7.07, 20.14], [4.72, 9.44, 20.13], [-0.01, 0.03, 23.44], [-7.12, 7.07, 23.42], [2.37, 7.09, 6.93], [0.0, 4.73, 6.8], [0.01, 4.73, 10.14], [2.36, 7.09, 10.18], [2.36, 7.08, 13.49], [0.0, 4.72, 13.49], [0.0, 4.72, 16.83], [2.36, 7.08, 16.83], [2.37, 7.08, 20.13], [-0.02, 4.73, 20.14], [-0.03, 4.77, 23.44], [2.4, 7.07, 23.4], [-2.36, 2.36, 6.93], [0.0, 9.45, 6.8], [0.01, 9.45, 10.14], [-2.36, 2.37, 10.18], [-2.36, 2.36, 13.49], [0.0, 9.45, 13.49], [0.0, 9.45, 16.83], [-2.36, 2.36, 16.83], [-2.36, 2.37, 20.17], [0.0, 9.46, 20.16], [0.05, 9.39, 23.46], [-2.37, 2.4, 23.62], [-1.79, 5.2, 39.28], [-3.4, 4.66, 37.95], [-1.8, 5.2, 36.5], [-3.43, 4.66, 34.13], [-1.82, 5.2, 32.75], [-3.43, 4.66, 31.36], [-1.81, 5.2, 29.03], [-3.39, 4.66, 27.61], [-1.74, 5.17, 26.25], [1.04, 4.57, 39.28], [-0.56, 4.03, 37.95], [1.03, 4.57, 36.5], [-0.59, 4.03, 34.13], [1.01, 4.57, 32.75], [-0.59, 4.03, 31.36], [1.02, 4.57, 29.06], [-0.56, 4.02, 27.59], [1.06, 4.57, 26.31], [-5.57, 8.66, 39.28], [-7.18, 8.13, 37.95], [-5.58, 8.66, 36.5], [-7.2, 8.12, 34.13], [-5.6, 8.66, 32.75], [-7.21, 8.12, 31.36], [-5.56, 8.66, 29.07], [-7.16, 8.16, 27.67], [-5.55, 8.69, 26.31], [-3.68, 2.99, 39.28], [-0.56, 11.91, 37.95], [-3.69, 3.0, 36.5], [-0.59, 11.9, 34.13], [-3.71, 2.99, 32.75], [-0.59, 11.9, 31.36], [-3.65, 2.98, 28.96], [-0.53, 11.93, 27.56], [-3.7, 3.01, 26.14], [-0.85, 2.36, 39.28], [-2.45, 1.83, 37.95], [-0.86, 2.37, 36.5], [-2.48, 1.83, 34.13], [-0.88, 2.36, 32.75], [-2.48, 1.83, 31.36], [-0.85, 2.36, 28.94], [-2.44, 1.8, 27.57], [-0.85, 2.33, 26.12], [-7.46, 6.45, 39.28], [0.38, 1.2, 37.95], [-7.47, 6.46, 36.5], [0.35, 1.2, 34.13], [-7.49, 6.45, 32.75], [0.35, 1.2, 31.36], [-7.45, 6.45, 28.88], [0.41, 1.26, 27.52], [-7.42, 6.5, 26.06], [-4.63, 5.83, 39.28], [-6.23, 5.29, 37.95], [-4.63, 5.83, 36.5], [-6.26, 5.29, 34.13], [-4.65, 5.82, 32.75], [-6.26, 5.29, 31.36], [-4.63, 5.83, 29.05], [-6.22, 5.28, 27.55], [-4.6, 5.82, 26.3], [-0.85, 10.23, 39.28], [-2.45, 9.7, 37.95], [-0.86, 10.24, 36.5], [-2.48, 9.7, 34.13], [-0.88, 10.23, 32.75], [-2.48, 9.7, 31.36], [-0.85, 10.25, 29.04], [-2.46, 9.68, 27.56], [-0.79, 10.19, 26.3], [1.99, 9.6, 39.28], [0.38, 9.07, 37.95], [1.98, 9.61, 36.5], [0.35, 9.07, 34.13], [1.96, 9.6, 32.75], [0.35, 9.07, 31.36], [1.98, 9.61, 29.04], [0.4, 9.05, 27.63], [2.01, 9.58, 26.27], [-4.63, 13.7, 39.28], [3.21, 8.44, 37.95], [-4.63, 13.7, 36.5], [3.19, 8.44, 34.13], [-4.65, 13.7, 32.75], [3.19, 8.44, 31.36], [-4.63, 13.71, 29.09], [3.22, 8.44, 27.63], [-4.61, 13.71, 26.36], [-6.51, 3.62, 39.28], [-3.4, 12.54, 37.95], [-6.52, 3.63, 36.5], [-3.43, 12.53, 34.13], [-6.54, 3.62, 32.75], [-3.43, 12.53, 31.36], [-6.49, 3.61, 28.96], [-3.41, 12.55, 27.67], [-6.52, 3.65, 26.16], [0.1, 7.4, 39.28], [-1.51, 6.87, 37.95], [0.09, 7.4, 36.5], [-1.54, 6.86, 34.13], [0.07, 7.4, 32.75], [-1.54, 6.86, 31.36], [0.11, 7.4, 29.03], [-1.47, 6.84, 27.57], [0.1, 7.37, 26.24], [2.93, 6.77, 39.28], [1.32, 6.24, 37.95], [2.92, 6.77, 36.5], [1.3, 6.23, 34.13], [2.9, 6.77, 32.75], [1.3, 6.23, 31.36], [2.95, 6.75, 28.87], [1.32, 6.24, 27.58], [2.94, 6.77, 26.05], [-3.68, 10.86, 39.28], [-5.29, 10.33, 37.95], [-3.69, 10.87, 36.5], [-5.32, 10.33, 34.13], [-3.71, 10.86, 32.75], [-5.32, 10.33, 31.36], [-3.66, 10.86, 28.97], [-5.23, 10.37, 27.52], [-3.64, 10.87, 26.16], [-2.74, 8.03, 39.28], [-4.34, 7.5, 37.95], [-2.74, 8.03, 36.5], [-4.37, 7.49, 34.13], [-2.77, 8.03, 32.75], [-4.37, 7.49, 31.36], [-2.71, 8.01, 28.92], [-4.34, 7.51, 27.62], [-2.74, 8.03, 26.11]], "relaxed_positions_A": [[-2.36, 7.09, 6.93], [-4.72, 4.73, 6.8], [-4.72, 4.73, 10.14], [-2.36, 7.09, 10.18], [-2.36, 7.08, 13.49], [-4.72, 4.72, 13.49], [-4.72, 4.72, 16.83], [-2.36, 7.08, 16.83], [-2.38, 7.1, 20.18], [-4.74, 4.72, 20.15], [-4.78, 4.74, 23.45], [-2.43, 7.11, 23.54], [-2.36, 11.81, 6.93], [-4.72, 9.45, 6.8], [-4.72, 9.45, 10.14], [-2.36, 11.81, 10.18], [-2.36, 11.81, 13.49], [-4.72, 9.45, 13.49], [-4.72, 9.45, 16.83], [-2.36, 11.81, 16.83], [-2.38, 11.81, 20.2], [-4.73, 9.45, 20.13], [-4.77, 9.43, 23.44], [-2.39, 11.77, 23.71], [-7.08, 7.09, 6.93], [-9.44, 4.73, 6.8], [-9.44, 4.73, 10.14], [-7.08, 7.09, 10.18], [-7.08, 7.08, 13.49], [-9.45, 4.72, 13.49], [0.0, 0.0, 16.83], [-7.08, 7.08, 16.83], [-7.1, 7.09, 20.16], [4.71, 9.45, 20.13], [-0.03, 0.03, 23.44], [-7.14, 7.07, 23.46], [2.37, 7.09, 6.93], [0.0, 4.73, 6.8], [0.01, 4.73, 10.14], [2.36, 7.09, 10.18], [2.36, 7.08, 13.49], [0.0, 4.72, 13.49], [0.0, 4.72, 16.83], [2.36, 7.08, 16.83], [2.36, 7.08, 20.15], [-0.02, 4.74, 20.14], [-0.01, 4.79, 23.46], [2.41, 7.08, 23.44], [-2.36, 2.36, 6.93], [0.0, 9.45, 6.8], [0.01, 9.45, 10.14], [-2.36, 2.37, 10.18], [-2.36, 2.36, 13.49], [0.0, 9.45, 13.49], [0.0, 9.45, 16.83], [-2.36, 2.36, 16.83], [-2.37, 2.38, 20.18], [-0.0, 9.46, 20.16], [0.03, 9.39, 23.47], [-2.38, 2.43, 23.67], [-1.75, 5.22, 39.27], [-3.35, 4.69, 37.94], [-1.76, 5.23, 36.49], [-3.38, 4.69, 34.12], [-1.78, 5.22, 32.74], [-3.38, 4.69, 31.35], [-1.82, 5.2, 29.02], [-3.4, 4.66, 27.64], [-1.72, 5.16, 26.24], [1.09, 4.59, 39.27], [-0.52, 4.06, 37.94], [1.08, 4.6, 36.49], [-0.55, 4.06, 34.12], [1.06, 4.59, 32.74], [-0.55, 4.06, 31.35], [1.03, 4.57, 29.07], [-0.54, 4.04, 27.62], [1.06, 4.57, 26.31], [-5.53, 8.69, 39.27], [-7.13, 8.15, 37.94], [-5.53, 8.69, 36.49], [-7.16, 8.15, 34.12], [-5.55, 8.69, 32.74], [-7.16, 8.15, 31.35], [-5.54, 8.67, 29.06], [-7.16, 8.17, 27.7], [-5.55, 8.7, 26.29], [-3.64, 3.02, 39.27], [-0.52, 11.93, 37.94], [-3.64, 3.02, 36.49], [-0.55, 11.93, 34.12], [-3.67, 3.02, 32.74], [-0.55, 11.93, 31.35], [-3.63, 2.97, 28.92], [-0.52, 11.91, 27.55], [-3.66, 3.0, 26.14], [-0.8, 2.39, 39.27], [-2.41, 1.86, 37.94], [-0.81, 2.39, 36.49], [-2.44, 1.85, 34.12], [-0.83, 2.39, 32.74], [-2.44, 1.85, 31.35], [-0.85, 2.37, 28.89], [-2.44, 1.77, 27.55], [-0.87, 2.33, 26.1], [-7.41, 6.48, 39.27], [0.42, 1.23, 37.94], [-7.42, 6.49, 36.49], [0.4, 1.22, 34.12], [-7.44, 6.48, 32.74], [0.4, 1.22, 31.35], [-7.44, 6.43, 28.83], [0.4, 1.24, 27.52], [-7.41, 6.54, 26.08], [-4.58, 5.85, 39.27], [-6.19, 5.32, 37.94], [-4.59, 5.86, 36.49], [-6.22, 5.32, 34.12], [-4.61, 5.85, 32.74], [-6.22, 5.32, 31.35], [-4.64, 5.86, 29.05], [-6.21, 5.27, 27.53], [-4.6, 5.8, 26.3], [-0.8, 10.26, 39.27], [-2.41, 9.73, 37.94], [-0.81, 10.27, 36.49], [-2.44, 9.73, 34.12], [-0.83, 10.26, 32.74], [-2.44, 9.72, 31.35], [-0.86, 10.27, 29.05], [-2.44, 9.67, 27.55], [-0.76, 10.18, 26.32], [2.03, 9.63, 39.27], [0.42, 9.1, 37.94], [2.02, 9.64, 36.49], [0.4, 9.1, 34.12], [2.0, 9.63, 32.74], [0.4, 9.1, 31.35], [1.98, 9.6, 29.04], [0.4, 9.04, 27.65], [2.02, 9.57, 26.24], [-4.58, 13.72, 39.27], [3.26, 8.47, 37.94], [-4.59, 13.73, 36.49], [3.23, 8.47, 34.12], [-4.61, 13.72, 32.74], [3.23, 8.47, 31.35], [-4.63, 13.73, 29.1], [3.23, 8.46, 27.66], [-4.61, 13.71, 26.37], [-6.47, 3.65, 39.27], [-3.35, 12.56, 37.94], [-6.48, 3.65, 36.49], [-3.38, 12.56, 34.12], [-6.5, 3.65, 32.74], [-3.38, 12.56, 31.35], [-6.46, 3.59, 28.94], [-3.42, 12.57, 27.7], [-6.52, 3.62, 26.16], [0.14, 7.43, 39.27], [-1.47, 6.89, 37.94], [0.13, 7.43, 36.49], [-1.49, 6.89, 34.12], [0.11, 7.43, 32.74], [-1.49, 6.89, 31.35], [0.12, 7.39, 29.0], [-1.46, 6.84, 27.55], [0.1, 7.37, 26.2], [2.98, 6.8, 39.27], [1.37, 6.26, 37.94], [2.97, 6.8, 36.49], [1.34, 6.26, 34.12], [2.95, 6.8, 32.74], [1.34, 6.26, 31.35], [2.97, 6.73, 28.81], [1.32, 6.23, 27.59], [2.92, 6.79, 26.06], [-3.64, 10.89, 39.27], [-5.24, 10.36, 37.94], [-3.64, 10.89, 36.49], [-5.27, 10.36, 34.12], [-3.67, 10.89, 32.74], [-5.27, 10.35, 31.35], [-3.63, 10.86, 28.94], [-5.22, 10.35, 27.5], [-3.61, 10.89, 26.16], [-2.69, 8.06, 39.27], [-4.3, 7.52, 37.94], [-2.7, 8.06, 36.49], [-4.33, 7.52, 34.12], [-2.72, 8.06, 32.74], [-4.33, 7.52, 31.35], [-2.69, 7.99, 28.86], [-4.35, 7.52, 27.62], [-2.74, 7.99, 26.11]], "largest_force_eV_per_A": 0.026}, "run_times": ["structure search with the learned potential PET-MAD and D3 (195 atoms): 168 s on 16 vCPUs (AMD EPYC).", "r²SCAN+rVV10 potentials and edges of a bulk crystal in our DFT code (2 atoms): 7 s on 16 vCPUs (AMD EPYC).", "HSE06 band edges of a bulk crystal in our DFT code (2 atoms): 7 s on 16 vCPUs (AMD EPYC).", "r²SCAN+rVV10 relaxation of a slab in our DFT code, 3 runs (60 to 195 atoms): 61 to 675 s each on 16 vCPUs (AMD EPYC, Intel Xeon).", "r²SCAN+rVV10 single point of a slab in our DFT code (195 atoms): 520 s on 60 vCPUs (AMD EPYC).", "r²SCAN+rVV10 single point of a slab in our DFT code, 2 runs (60 to 135 atoms): 59 to 545 s each on 16 vCPUs (AMD EPYC, Intel Xeon)."]}